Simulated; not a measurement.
{"formula": "BaGaAsO", "space_group": "P6_3mc", "property": "elastic stiffness", "method": {"name": "r²SCAN, from the stresses under strains of about 1% with the atoms relaxed, at 0 K", "program": "dft", "known_error": "In our tests of r²SCAN on semiconductors and insulators without moments, the bulk modulus was typically 6% from the measured one (167 crystals), and the shear modulus 4%, mostly too high (57)."}, "notes": ["The constants are the independent ones, in Voigt's notation, with x along a and y in the plane of a and b.", "The first three moduli are a polycrystal's, as Hill's means of Reuss's and Voigt's bounds, and they give the sound speeds and the Debye temperature. The hydrostatic bulk modulus is a single crystal's, in the limit of zero pressure. The minimum conductivity is Cahill's estimate of what vibrations alone would carry in the same solid fully disordered, at high temperature, and isn't the crystal's.", "An elastically stable crystal can still have unstable vibrations.", "The remaining notes are on the crystal's structure and ground state.", "The gap in r²SCAN is typically 20 to 30% too narrow, by our tests."], "values": {"bulk_modulus_GPa": 58.7, "shear_modulus_GPa": 31.7, "young_modulus_GPa": 80.5, "poisson_ratio": 0.27, "elastically_stable": true, "elastic_constants_GPa": {"C11": 108, "C12": 45.6, "C13": 34.1, "C33": 88.4, "C44": 31.7}, "density_g_per_cm3": 5.37, "hydrostatic_bulk_modulus_GPa": 58.1, "bulk_modulus_bounds_GPa": [58.1, 59.2], "shear_modulus_bounds_GPa": [31.6, 31.7], "universal_anisotropy_index": 0.04, "bulk_over_shear_modulus": 1.85, "young_moduli_along_x_y_z_GPa": [84.2, 84.2, 73.3], "linear_compressibilities_along_x_y_z_per_TPa": [4.81, 4.81, 7.6], "longitudinal_sound_speed_km_per_s": 4.33, "transverse_sound_speed_km_per_s": 2.43, "mean_sound_speed_km_per_s": 2.7, "debye_temperature_K": 283, "minimum_lattice_thermal_conductivity_W_per_m_K": 0.63}, "structure": {"cell": {"a": 4.153, "c": 12.34}, "sites": [["Ba", "2b", "1/3", "2/3", 0], ["Ga", "2a", 0, 0, 0.222], ["As", "2b", "1/3", "2/3", 0.2901], ["O", "2a", 0, 0, 0.0718]], "relaxed_in": "r²SCAN", "starting_structure": "a guess, made by putting other elements into another crystal's structure, and relaxing or resizing it with learned potentials"}, "ground_state": {"method": "r²SCAN", "program": "dft", "energy_above_hull_meV_per_atom": 0, "magnetic_order": "none"}, "run_times": {"this_property": ["r²SCAN relaxation in a fixed cell for the elastic constants, 3 runs (8 atoms, 147 k-points): from 19 s (3 steps) to 32 s (5 steps) on 4 vCPUs (AMD EPYC), summing to 76 s.", "r²SCAN relaxation in a fixed cell for the elastic constants, 2 runs (8 atoms, 147 k-points): 15 s (4 steps) and 28 s (5 steps) on 16 vCPUs (AMD EPYC).", "Together these used 17 vCPU-minutes."]}}